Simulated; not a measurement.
{"formula": "Mg2Ir3PdSn4", "space_group": "P-4m2", "property": "plasma frequency and Fermi velocity", "method": {"name": "r²SCAN", "program": "The DFT code and BoltzTraP2 26.3.1", "known_error": "In our tests on 28 metals, its plasma frequencies missed the measured ones by 13% in the median and were mostly too high, most of all in the magnets Fe and FeSn, at 1.7 and 2.6 times the measured."}, "notes": ["BoltzTraP2 interpolated the bands from 654 irreducible k-points. The sums over the Fermi surface are at 300 K, without spin–orbit coupling. The plasma frequency is Drude's, unscreened. All electrons are taken to have one mean free path λ, which isn't calculated. Correlations that make electrons heavier are left out."], "values": {"plasma_frequency_eV": 3.61, "rms_fermi_velocity_1e5_m_per_s": 5.08, "resistivity_times_mean_free_path_1e-16_ohm_m2": 21.2, "lowest_plasma_frequency_eV": 3.19, "highest_plasma_frequency_eV": 3.8, "resistivity_times_mean_free_path_along_best_axis_1e-16_ohm_m2": 18.7, "resistivity_times_mean_free_path_along_worst_axis_1e-16_ohm_m2": 29.0}, "structure": {"cell": {"a": 4.183, "c": 11.683}, "sites": [["Mg", "2g", 0, 0.5, 0.273], ["Pd", "1a", 0, 0, 0], ["Ir", "1b", 0.5, 0.5, 0], ["Ir", "2g", 0, 0.5, 0.6426], ["Sn", "1c", 0.5, 0.5, 0.5], ["Sn", "1d", 0, 0, 0.5], ["Sn", "2g", 0, 0.5, 0.8633]], "relaxed_in": "r²SCAN", "starting_structure": "a guess, made by putting other elements into a known structure and scaling its cell"}, "ground_state": {"method": "r²SCAN", "program": "dft", "energy_above_hull_meV_per_atom": 235, "magnetic_order": "none"}, "notes_on_the_results": {"notes": ["The plasma frequency is 3.80 eV in the ab plane and 3.19 along c, with a root mean square of 3.61. On their own k-mesh, these sums have 0.40 states per eV and atom at the Fermi level.", "The resistivity times λ is 18.7 × 10⁻¹⁶ Ω m² in the ab plane and 29.0 along c, with a harmonic mean of 21.2."]}, "run_times": {"this_property": ["r²SCAN single point with band energies (10 atoms, 256 k-points, bands at 50 k-points): 33 s on 4 vCPUs (AMD EPYC).", "r²SCAN single point with band energies, 6 runs (10 atoms, 256 k-points): from 16 s (bands at 105 k-points) to 36 s (bands at 320 k-points) on 16 vCPUs (AMD EPYC), summing to 2.7 min.", "BoltzTraP2, band interpolation and Boltzmann transport, 4 runs (10 atoms): from 6 s (7 bands, 50 irreducible k-points) to 12 s (9 bands, 654 irreducible k-points) on 4 vCPUs (AMD EPYC), summing to 35 s.", "Together these used 48 vCPU-minutes."]}}